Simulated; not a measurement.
{"formula": "Ti6Ge2Sb", "space_group": "P-62m", "property": "plasma frequency and Fermi velocity", "method": {"name": "r²SCAN", "program": "The DFT code and BoltzTraP2 26.3.1", "known_error": "In our tests on 28 metals, its plasma frequencies missed the measured ones by 13% in the median and were mostly too high, most of all in the magnets Fe and FeSn, at 1.7 and 2.6 times the measured."}, "notes": ["BoltzTraP2 interpolated the bands from 140 irreducible k-points. The sums over the Fermi surface are at 300 K, without spin–orbit coupling. The plasma frequency is Drude's, unscreened. All electrons are taken to have one mean free path λ, which isn't calculated. Correlations that make electrons heavier are left out."], "structure": {"cell": {"a": 7.029, "c": 3.618}, "sites": [["Ti", "3f", 0.2744, 0, 0], ["Ti", "3g", 0.5895, 0, 0.5], ["Ge", "2c", "1/3", "2/3", 0], ["Sb", "1b", 0, 0, 0.5]], "relaxed_in": "r²SCAN", "starting_structure": "a guess, made by putting other elements into a known structure and scaling its cell"}, "values": {"plasma_frequency_eV": 2.08, "rms_fermi_velocity_1e5_m_per_s": 2.56, "resistivity_times_mean_free_path_1e-16_ohm_m2": 31.1, "lowest_plasma_frequency_eV": 1.46, "highest_plasma_frequency_eV": 2.94, "resistivity_times_mean_free_path_along_best_axis_1e-16_ohm_m2": 15.8, "resistivity_times_mean_free_path_along_worst_axis_1e-16_ohm_m2": 60.1}, "ground_state": {"method": "r²SCAN", "program": "dft", "energy_above_hull_meV_per_atom": 81, "magnetic_order": "none"}, "notes_on_the_results": {"notes": ["The plasma frequency is 1.46 eV in the ab plane and 2.94 along c, with a root mean square of 2.08. On their own k-mesh, these sums have 0.43 states per eV and atom at the Fermi level.", "The resistivity times λ is 60.1 × 10⁻¹⁶ Ω m² in the ab plane and 15.8 along c, with a harmonic mean of 31.1."]}, "run_times": {"this_property": ["r²SCAN single point with band energies (9 atoms, 396 k-points, bands at 56 k-points): 22 s on 4 vCPUs (AMD EPYC).", "r²SCAN single point with band energies, 2 runs (9 atoms, 396 k-points): 11 s (bands at 140 k-points) and 16 s (bands at 320 k-points) on 16 vCPUs (AMD EPYC).", "BoltzTraP2, band interpolation and Boltzmann transport, 2 runs (9 atoms, 8 bands): 3 s (56 irreducible k-points) and 3 s (140 irreducible k-points) on 4 vCPUs (Intel Xeon).", "Together these used 9.1 vCPU-minutes."]}}